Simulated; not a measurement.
{"series": "Adsorption of the hydrides of group 16 on Si(111), with one H on each top Si atom, beyond DFT", "what_changes": "the element", "about": "These values are gathered from the members' own records, and the series may have further members that aren't given here. A pair of members is compared in the methods that have both. The methods disagree on it if two put it in opposite orders, each by more than any stated margin, and it's otherwise too close to tell if one is within that margin. Signs are counted likewise. A percentage is null where the mean size is within the margin. Agreement between methods doesn't show that they're right.", "quantities": [{"quantity": "adsorption energy, in eV", "methods_and_checks": ["Plane-wave PAW DFT, with one adsorbate in a periodic slab's cell. A learned potential proposed the poses, r²SCAN+rVV10 relaxed the best, and the other functionals took its lowest structure, which they relaxed again on metals and left as it was elsewhere, so another form may be lower in them. Each value is for the lowest structure found in which the adsorbate stays whole, counted from the clean slab and the free adsorbate, and is negative for binding. A member that reacted in every start, or in effect in its lowest structure, is missing. Reactions weren't searched for and no barrier was calculated, so a member with no remark on a lower product may be only metastable too. Members can also differ in their cell, as each one's coverage shows, and unlike surfaces in their slab's thickness and in how fully they're ended. The methods beyond DFT are single points on r²SCAN+rVV10's structures. The RPA takes the whole slab and PBEsol's orbitals, and rSE adds renormalised single excitations. A CCSD(T)-corrected value is RPA+rSE's on the slab, or failing that r²SCAN+rVV10's, plus CCSD(T)'s difference from it on a capped cluster."], "members": [{"member": "H2O", "note": "0.9 per nm²; no bond to the surface; in r²SCAN+rVV10 its class is unchecked against measurements; in CCSD(T) its class is unchecked against measurements", "CCSD(T)-corrected": -0.09, "RPA+rSE": -0.11, "RPA": -0.05, "r²SCAN+rVV10": -0.11, "rev-vdW-DF2": -0.11, "RPBE-D3": -0.1, "HSE06-D3": -0.12, "ωB97M-V": -0.11}, {"member": "H2S", "note": "0.9 per nm²; no bond to the surface; in r²SCAN+rVV10 its class is unchecked against measurements; in CCSD(T) its class is unchecked against measurements", "CCSD(T)-corrected": -0.13, "RPA+rSE": -0.12, "RPA": -0.09, "r²SCAN+rVV10": -0.12, "rev-vdW-DF2": -0.13, "RPBE-D3": -0.14, "HSE06-D3": -0.18, "ωB97M-V": -0.14}], "agreement": {"margin": 0.05, "all methods": {"on_each_member's_sign": {"agree": 1, "disagree": 0, "too_close_to_tell": 1}, "on_each_pair's_order": {"agree": 0, "disagree": 0, "too_close_to_tell": 1}}, "RPA+rSE against CCSD(T)-corrected": {"on_each_member's_sign": {"agree": 2, "disagree": 0}, "on_each_pair's_order": {"agree": 0, "disagree": 0, "too_close_to_tell": 1}, "mean_difference": -0.005, "mean_absolute_difference_as_percent_of_the_mean_size": 13.6, "mean_absolute_difference_in_changes_between_members_as_percent_of_their_mean_size": null}, "RPA against CCSD(T)-corrected": {"on_each_member's_sign": {"agree": 1, "disagree": 0, "too_close_to_tell": 1}, "on_each_pair's_order": {"agree": 0, "disagree": 0, "too_close_to_tell": 1}, "mean_difference": 0.04, "mean_absolute_difference_as_percent_of_the_mean_size": 36.4, "mean_absolute_difference_in_changes_between_members_as_percent_of_their_mean_size": null}, "r²SCAN+rVV10 against CCSD(T)-corrected": {"on_each_member's_sign": {"agree": 2, "disagree": 0}, "on_each_pair's_order": {"agree": 0, "disagree": 0, "too_close_to_tell": 1}, "mean_difference": -0.005, "mean_absolute_difference_as_percent_of_the_mean_size": 13.6, "mean_absolute_difference_in_changes_between_members_as_percent_of_their_mean_size": null}, "rev-vdW-DF2 against CCSD(T)-corrected": {"on_each_member's_sign": {"agree": 2, "disagree": 0}, "on_each_pair's_order": {"agree": 0, "disagree": 0, "too_close_to_tell": 1}, "mean_difference": -0.01, "mean_absolute_difference_as_percent_of_the_mean_size": 9.1, "mean_absolute_difference_in_changes_between_members_as_percent_of_their_mean_size": null}, "RPBE-D3 against CCSD(T)-corrected": {"on_each_member's_sign": {"agree": 2, "disagree": 0}, "on_each_pair's_order": {"agree": 0, "disagree": 0, "too_close_to_tell": 1}, "mean_difference": -0.01, "mean_absolute_difference_as_percent_of_the_mean_size": 9.1, "mean_absolute_difference_in_changes_between_members_as_percent_of_their_mean_size": null}, "HSE06-D3 against CCSD(T)-corrected": {"on_each_member's_sign": {"agree": 2, "disagree": 0}, "on_each_pair's_order": {"agree": 0, "disagree": 0, "too_close_to_tell": 1}, "mean_difference": -0.04, "mean_absolute_difference_as_percent_of_the_mean_size": 36.4, "mean_absolute_difference_in_changes_between_members_as_percent_of_their_mean_size": null}, "ωB97M-V against CCSD(T)-corrected": {"on_each_member's_sign": {"agree": 2, "disagree": 0}, "on_each_pair's_order": {"agree": 0, "disagree": 0, "too_close_to_tell": 1}, "mean_difference": -0.015, "mean_absolute_difference_as_percent_of_the_mean_size": 13.6, "mean_absolute_difference_in_changes_between_members_as_percent_of_their_mean_size": null}}}]}